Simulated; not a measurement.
{"material": "SiC₂N₄(100) on Fm-3m TaN(100)", "what": "A dielectric film's permittivity, and the inverse capacitance of its ideal interface, calculated in r²SCAN+rVV10", "method": "The two crystals were to be joined by the learned potential PET-MAD, and then relaxed and gated in r²SCAN+rVV10.", "no_value": "The search with the learned potential PET-MAD found no abrupt interface. In its best placings, atoms crossed it, moved far, formed molecules or collapsed together.", "bulk_crystal": {"method": "The dielectric response of the film's bulk crystal in r²SCAN+rVV10, along the film's normal, at 0 K and in a fixed cell", "program": "dft", "known_error": "Against measurements, the electronic value was 5% too high on average (41 crystals). The static one was a median of 5% off (43), but up to 60% too high where a mode is soft, and over three times too high in rutile.", "why_null": "The crystal has an unstable mode at 0 K, and so no static permittivity.", "pressure_at_this_lattice_GPa": -0.1, "static_permittivity": null, "electronic_permittivity": 2.49}, "run_times": ["structure search with the learned potential PET-MAD and D3, with no result: 276 s on 16 vCPUs (Intel Xeon).", "r²SCAN+rVV10 dielectric response of the bulk crystal (14 atoms): 50 s on 16 vCPUs (AMD EPYC)."]}